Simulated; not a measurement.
{"formula": "RbSnCl2F", "space_group": "P2_1/m", "property": "band gap", "method": {"name": "HSE06, without phonons or spin–orbit coupling, but for the values that name the coupling", "program": "dft", "known_error": "In our tests on 31 oxides and halides of Zn, Cd, Ga, In, Ge, Sn or Sb, HSE06's gap was nearly always narrower than the measured one, by 0.55 eV on average."}, "notes": ["HSE06's band edges were sought on its k-mesh, at points where the ground state's bands lie at or near their edges, and where its own levels pointed to a narrower gap. So a place that symmetry doesn't fix is usually taken from those bands, and is only rough.", "The change that spin–orbit coupling makes to the gap is from HSE06 made self-consistent with it.", "Coordinates of k are in the reciprocal axes of the conventional cell."], "values": {"band_gap_eV": 3.95, "gap_type": "indirect", "valence_top_at": "near k = (0.49, 0.24, −0.51)", "conduction_bottom_at": "zone-boundary point k = (0.5, 0, −0.5)", "least_direct_gap_eV": 4.26, "least_direct_gap_at": "zone-boundary point k = (0.5, 0, −0.5)", "band_gap_with_spin_orbit_eV": 3.92, "least_direct_gap_with_spin_orbit_eV": 4.23}, "structure": {"cell": {"a": 7.964, "b": 4.156, "c": 7.996, "beta": 106.48}, "sites": [["Rb", "2e", 0.1624, 0.25, 0.3471], ["Sn", "2e", 0.64, 0.25, 0.1684], ["Cl", "2e", 0.1455, 0.25, 0.8964], ["Cl", "2e", 0.5171, 0.25, 0.6884], ["F", "2e", 0.8209, 0.25, 0.4069]], "relaxed_in": "r²SCAN+rVV10", "starting_structure": "a guess, made by putting other elements into another crystal's structure, and relaxing or resizing it with learned potentials"}, "ground_state": {"method": "r²SCAN+rVV10", "program": "dft", "energy_above_hull_meV_per_atom": 0, "band_gap_eV": 3.4, "band_gap_with_spin_orbit_eV": 3.37, "magnetic_order": "none"}, "notes_on_the_results": {"notes": ["The remaining notes are on the crystal's structure and ground state.", "The crystal's relaxation began in space group P-1 with 10 atoms in the primitive cell, and ended within 0.03 Å of the higher symmetry of space group P2_1/m."]}, "run_times": {"this_property": ["HSE06 single point with band energies, 2 runs (10 atoms): 8 s (16 k-points, bands at 2 k-points) and 12 s (24 k-points, bands at 5 k-points) on 16 vCPUs (AMD EPYC).", "HSE06+SOC single point with band energies (10 atoms, 16 k-points, bands at 2 k-points): 69 s on 16 vCPUs (Intel Xeon).", "Together these used 24 vCPU-minutes."]}}